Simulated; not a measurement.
{"formula": "LaPt2O4", "space_group": "I4_1/a", "property": "orbital make-up of the electronic states", "method": {"name": "r²SCAN, with Löwdin's projections of the states", "program": "our DFT code", "known_error": "In our tests on 61 crystals, our DFT code and VASP agreed within 0.05 eV on a centre and 1 point on a share nine times in ten, but another choice of orbitals often changes a share by 10 to 60% of itself, and typically moves a centre by 0.1 eV, or by 0.3 for an early metal's d and 0.7 for a metal's p."}, "notes": ["Our DFT code projects the states on free atoms' orbitals, made orthogonal by Löwdin's method, and our own script averages over energy, so counts and shares are approximate.", "A shell's centre is the mean energy of the middle 80% of its filled states, over all its element's atoms, and its marks are the means around their 10% and 90% points. Its count includes its share of the bonds, so a formally empty shell has one too.", "What a shell has below the lowest energy that is counted, as in the 2s bands of N, O and F, is left out, so its count can be short.", "Energies are from the Fermi level, and states are counted down to −12 eV. A shell may have gaps between its marks, so its centre is a mean and needn't be a level. Weight in a distant band can pull a mark far out, and the centre too.", "Densities of states are of both spins, and are converged to about 5%, except beside narrow peaks and in dips. Those at the Fermi level are averaged over about 0.1 eV, so beside a steep edge they take in its tail.", "The rest of the states lies in shells that aren't named, such as most elements' outer s, or in no orbital, as between the atoms. Most metals' empty p shells aren't projected on, so their neighbours' counts and shares take in part of that weight.", "The d shell of La is wide enough to take in part of the neighbours' states, so its weight in the filled states and at the Fermi level can be too high.", "The f shell of La is empty in the free atom, so its count is mixed in from other states, and its weight in the filled states and at the Fermi level depends much on the projection.", "These states are calculated without spin–orbit coupling, which would split Pt 5d."], "values": {"filled_shells": {"La 5d": {"electrons_per_atom": 1.1, "centre_eV": -4.36, "lower_mark_eV": -6.7, "upper_mark_eV": -1.2}, "La 4f": {"electrons_per_atom": 0.2, "centre_eV": -2.92, "lower_mark_eV": -5.8, "upper_mark_eV": -0.6}, "Pt 5d": {"electrons_per_atom": 8.1, "centre_eV": -3.05, "lower_mark_eV": -6.4, "upper_mark_eV": -0.8}, "O 2p": {"electrons_per_atom": 4.8, "centre_eV": -4.15, "lower_mark_eV": -6.7, "upper_mark_eV": -1.1}}, "states_at_the_fermi_level_per_eV_per_atom": 0.52, "mean_states_per_eV_per_atom_in_ranges_from_the_fermi_level": {"−1.5 to 0 eV": 0.79, "−0.3 to 0 eV": 0.51, "0 to 0.3 eV": 0.23, "0 to 1.5 eV": 0.095}, "shares_at_the_fermi_level_percent": {"Pt 5d": 53, "O 2p": 39, "La 5d": 2, "La 4f": 1, "the rest": 4}, "states_at_the_fermi_level_per_eV_per_atom_of_its_element": {"La 5d": 0.061, "La 4f": 0.043, "Pt 5d": 0.97, "O 2p": 0.36}}, "structure": {"origin_choice": 2, "cell": {"a": 5.948, "c": 10.41}, "sites": [["La", "4a", 0, 0.25, 0.125], ["Pt", "8d", 0, 0, 0.5], ["O", "16f", 0.153, 0.0444, 0.3281]], "relaxed_in": "r²SCAN", "starting_structure": "a guess, made by putting other elements into another crystal's structure, and relaxing or resizing it with learned potentials"}, "ground_state": {"method": "r²SCAN", "program": "our DFT code", "energy_above_hull_meV_per_atom": 0, "magnetic_order": "none"}, "notes_on_the_results": {"notes": ["Within 1.5 eV of the Fermi level the density of states, per eV and atom and averaged over about 0.1 eV, is highest (1.37) at −1.35 eV. It stays above half of that from −2.08 to −0.98 eV, which reaches beyond those 1.5 eV. Within 1.5 eV of the Fermi level it is lowest (0.000) at the upper end of that range."]}, "run_times": {"this_property": ["Our DFT code, r²SCAN single point with density of states (14 atoms, 7×7×7 k-mesh, 13×13×13 k-mesh for the density of states, spin-polarised): 76 s on 16 vCPUs (AMD EPYC)."]}}